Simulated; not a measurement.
{"material": "F-43m ThNiSn(110) on Fm-3m CaF₂(110)", "family": "junctions of semiconductors and insulators", "design": {"substrate": "CaF2", "film": "ThNiSn", "fit": 1}, "method": "One abrupt interface between two stoichiometric slabs in vacuum, at 0 K, with the film strained to the substrate. Indices are on the axes of each space group's standard setting. Each crystal was relaxed beforehand in r²SCAN+rVV10 in VASP. The learned potential PET-MAD ranked its faces and endings, and with D3 chose the arrangement, and but for magnetic metals and some other magnets set the film's thinning and inner displacements and each slab's far face, which DFT holds as they are. r²SCAN+rVV10 in our DFT code (PAW, 480 eV, dipole correction) relaxed up to 6 Å on each side of the interface, and the same atoms of each slab alone, for up to three pairs of endings. The values are those of the pair with the highest work of separation less the cost of its two cuts, which is the potential's less what the bare slabs gain in DFT. Band edges are those of the unstrained bulk crystals in HSE06, plus any spin–orbit shift from r²SCAN in VASP, lined up by the atoms' potentials in each slab's middle, and followed to the interface along any field there.", "check_against_measurements": {"summary": "The valence offsets were compared with published measurements on 103 pairs, whatever face was measured, and the conduction offsets on 40, many of them derived from measured gaps. They were 0.91 and 0.93 eV off (root mean square). Half of the valence offsets were within 0.38 eV, but 19 missed by over 1 eV, and the worst by 3.9 eV. Sorted afterwards, those with a face that is said to be made neutral by a partly filled plane, or with a warning of a field, did no better than predicting no change, and those with a gap of over 6 eV were about 1.2 eV off. The work and the dipole are unchecked. About a fifth of the library was added after this comparison: most of its magnets, ordered alloys and semimetals, every crystal of over 24 atoms, and those with Pr, Nd or a noble gas.", "properties": {"valence offset": {"bar": "missed, with a mean error in a change of 0.92 eV, against a bar of 0.35 and 1.76 for predicting no change", "least_change_taken_as_resolved": "0.95 eV"}, "conduction offset": {"bar": "missed, with a mean error in a change of 0.70 eV, against a bar of 0.35 and 1.42 for predicting no change", "least_change_taken_as_resolved": "0.95 eV"}}}, "known_limit": "Our DFT code often warns that a k-mesh, which is shifted off Γ, lacks the crystal's symmetry. For 107 bulk crystals with that warning, the HSE06 gaps were within 0.1 eV of VASP's. Its effect on the slabs is untested.", "warnings": ["Nothing tests how far the two crystals would react in time, or whether this interface could be grown. Other faces, endings or oxygen contents can give very different values."], "substrate": {"formula": "CaF2", "space_group": "Fm-3m", "lattice_lengths_A": [5.427, 5.427, 5.427], "face": "(110)", "cells_in_the_ending": 1, "outer_planes_before_relaxing": "CaF₂, CaF₂ at 1.9 Å", "on_the_relaxed_bare_face": "each element's outermost atom lies at a depth of 0.0 Å for F and 0.2 Å for Ca", "hse06_gap_eV": 9.49, "r2scan_rvv10_gap_without_spin_orbit_coupling_eV": 7.94, "spin_orbit_coupling_included": false, "bare_ionisation_energy_eV": 8.77, "bare_electron_affinity_eV": -0.72}, "film": {"formula": "ThNiSn", "space_group": "F-43m", "lattice_lengths_A": [6.542, 6.542, 6.542], "face": "(110)", "cells_in_the_ending": 1, "outer_planes_before_relaxing": "ThNiSn, ThNiSn at 2.3 Å", "on_the_relaxed_bare_face": "each element's outermost atom lies at a depth of 0.0 Å for Sn, 0.1 Å for Th and 0.3 Å for Ni", "note": "The lattice lengths are the unstrained crystal's, and the bare levels the strained film's.", "hse06_gap_eV": 0.23, "r2scan_rvv10_gap_without_spin_orbit_coupling_eV": 0.43, "spin_orbit_coupling_included": true, "bare_ionisation_energy_eV": 3.8, "bare_electron_affinity_eV": 3.57}, "fit": "2 cells of ThNiSn(110) on 3 of CaF₂(110), with [001] along [1-1-2], in 62.5 Å² and 150 atoms; the film is strained by +1.6% and +1.6% in the plane and −1.2% along its normal", "values": {"valence_offset_eV": 6.49, "conduction_offset_eV": -2.77, "work_of_separation_J_per_m2": 0.87, "shortest_distance_across_A": 2.35, "interface_dipole_eV": 1.52, "alignment": "straddling (type I), with the lower conduction edge in ThNiSn and the higher valence edge in ThNiSn"}, "standard_errors": {}, "definitions": {"valence_offset_eV": "The film's valence edge less the substrate's.", "conduction_offset_eV": "The film's conduction edge less the substrate's.", "work_of_separation_J_per_m2": "The energy to part the interface into two relaxed slabs, with the film still strained.", "shortest_distance_across_A": "The shortest distance between an atom of the substrate and one of the film.", "interface_dipole_eV": "How far joining raises the film's levels against the substrate's, from where a common vacuum level puts them."}, "search": ["the learned potential PET-MAD, with D3's dispersion, relaxed 32 placings, and has a work of separation of 1.12 J/m² for this one", "CaF₂ ends, before relaxing and in one cell of its face, in CaF₂, CaF₂ at 1.9 Å", "ThNiSn ends, before relaxing and in one cell of its face, in ThNiSn, ThNiSn at 2.3 Å"], "other_endings": [], "bonding": "shortest distance across 2.35 Å (Th–F, the film's atom first); contacts within 1.17 times their covalent radii and 0.7 Å of both atoms' shortest: Th–F 3.2 per nm² at 2.35–2.36 Å, Sn–Ca 3.2 per nm² at 3.31–3.34 Å", "structure": {"cell_A": [[3.837, 5.427, 0.0], [-7.675, 5.427, 0.0], [0.0, 0.0, 56.0]], "symbols": "Ca F F Ca F F Ca F F Ca F F Ca F F Ca F F Ca F F Ca F F Ca F F Ca F F Ca F F Ca F F Ca F F Ca F F Ca F F Ca F F Ca F F Ca F F Ca F F Ca F F Ca F F Ca F F Ca F F Ca F F Ca F F Ca F F Ca F F Ca F F Ca F F Ca F F Th Ni Sn Th Ni Sn Th Ni Sn Th Ni Sn Th Ni Sn Th Ni Sn Th Ni Sn Th Ni Sn Th Ni Sn Th Ni Sn Th Ni Sn Th Ni Sn Th Ni Sn Th Ni Sn Th Ni Sn Th Ni Sn Th Ni Sn Th Ni Sn Th Ni Sn Th Ni Sn", "substrate_atoms": 90, "positions_from_the_learned_potential_A": [[-1.92, 8.14, 7.66], [-3.83, 9.43, 7.48], [-3.83, 6.85, 7.48], [-3.84, 5.43, 9.34], [-1.92, 6.78, 9.44], [-5.75, 4.08, 9.44], [-1.92, 8.14, 11.36], [-3.84, 9.5, 11.32], [-3.84, 6.78, 11.32], [-3.84, 5.43, 13.25], [-1.92, 6.78, 13.25], [-5.76, 4.07, 13.25], [-1.92, 8.14, 15.17], [-3.84, 9.5, 15.17], [-3.84, 6.78, 15.17], [-3.84, 5.43, 17.09], [-1.92, 6.78, 17.09], [-5.76, 4.07, 17.09], [-1.92, 8.14, 19.01], [-3.84, 9.5, 19.01], [-3.84, 6.78, 19.01], [-3.84, 5.43, 20.9], [-1.97, 6.79, 21.01], [-5.71, 4.07, 21.01], [-1.93, 8.15, 22.91], [-3.89, 9.49, 22.83], [-4.02, 6.79, 22.97], [-3.81, 5.4, 24.7], [-1.93, 6.65, 24.64], [-5.76, 4.29, 24.59], [-5.75, 8.14, 7.66], [0.0, 4.0, 7.48], [0.0, 1.43, 7.48], [-7.67, 5.43, 9.34], [-5.75, 6.78, 9.44], [1.92, 4.08, 9.44], [-5.76, 8.14, 11.36], [0.0, 4.07, 11.32], [0.0, 1.35, 11.32], [0.0, 0.0, 13.25], [-5.76, 6.78, 13.25], [1.92, 4.07, 13.25], [-5.76, 8.14, 15.17], [0.0, 4.07, 15.17], [0.0, 1.36, 15.17], [-7.67, 5.43, 17.09], [-5.76, 6.78, 17.09], [1.92, 4.07, 17.09], [1.92, 2.71, 19.01], [0.0, 4.07, 19.01], [0.0, 1.36, 19.01], [-7.64, 5.42, 20.88], [-5.76, 6.81, 20.94], [1.86, 4.1, 20.96], [1.87, 2.81, 22.81], [-0.13, 4.11, 22.95], [0.15, 1.33, 22.98], [3.73, 5.32, 24.75], [-5.55, 6.74, 25.6], [1.84, 4.07, 24.77], [-1.92, 2.71, 7.66], [-3.83, 4.0, 7.48], [0.0, 6.85, 7.48], [0.0, 5.43, 9.34], [1.92, 6.78, 9.44], [-1.92, 4.08, 9.44], [-1.92, 2.71, 11.36], [-3.84, 4.07, 11.32], [0.0, 6.78, 11.32], [0.0, 5.43, 13.25], [1.92, 6.78, 13.25], [-1.92, 4.07, 13.25], [-1.92, 2.71, 15.17], [-3.84, 4.07, 15.17], [0.0, 6.78, 15.17], [0.0, 5.43, 17.09], [1.92, 6.78, 17.09], [-1.92, 4.07, 17.09], [-1.92, 2.71, 19.01], [-3.84, 4.07, 19.01], [-0.0, 6.78, 19.01], [-0.04, 5.44, 20.87], [-1.86, 1.32, 20.95], [-1.92, 4.06, 20.93], [-1.85, 2.62, 22.78], [-3.63, 4.05, 22.97], [0.03, 6.81, 22.8], [0.09, 5.58, 24.71], [-1.86, 1.39, 24.71], [-1.84, 4.21, 25.57], [2.07, 5.47, 48.41], [-4.69, 8.11, 48.28], [0.2, 2.81, 48.52], [-5.62, 6.79, 46.24], [-0.85, 1.33, 46.22], [0.14, 6.8, 46.2], [2.04, 5.41, 43.92], [-0.83, 5.42, 43.92], [0.12, 2.7, 43.92], [-5.64, 6.77, 41.63], [-0.83, 1.35, 41.63], [-3.71, 9.48, 41.63], [2.04, 5.41, 39.35], [-4.67, 8.14, 39.35], [0.12, 2.7, 39.35], [-5.64, 6.77, 37.06], [-0.83, 1.35, 37.06], [-3.71, 9.48, 37.06], [2.04, 5.41, 34.78], [-4.67, 8.14, 34.78], [0.12, 2.7, 34.78], [-5.64, 6.77, 32.49], [-0.83, 1.35, 32.49], [-3.71, 9.48, 32.49], [2.03, 5.41, 30.19], [-4.69, 8.12, 30.18], [0.13, 2.73, 30.21], [-5.63, 6.83, 27.86], [-0.83, 1.3, 28.18], [-3.61, 9.58, 27.95], [-1.76, 8.18, 48.41], [-0.85, 5.4, 48.28], [-3.64, 5.53, 48.52], [-1.78, 4.08, 46.24], [-4.69, 4.05, 46.22], [-3.69, 9.51, 46.2], [-1.8, 8.12, 43.92], [-4.67, 8.14, 43.92], [-3.71, 5.41, 43.92], [-1.8, 4.05, 41.63], [-4.67, 4.07, 41.63], [0.12, 6.77, 41.63], [-1.8, 8.12, 39.35], [-0.83, 5.42, 39.35], [-3.71, 5.41, 39.35], [-1.8, 4.05, 37.06], [-4.67, 4.07, 37.06], [0.12, 6.77, 37.06], [-1.8, 8.12, 34.78], [-0.83, 5.42, 34.78], [-3.71, 5.41, 34.78], [-1.8, 4.05, 32.49], [-4.67, 4.07, 32.49], [0.12, 6.77, 32.49], [-1.78, 8.13, 30.19], [-0.86, 5.39, 30.18], [-3.68, 5.45, 30.19], [-1.84, 3.98, 27.85], [-4.65, 4.1, 28.16], [0.12, 6.77, 27.92]], "relaxed_positions_A": [[-1.92, 8.14, 7.66], [-3.83, 9.43, 7.48], [-3.83, 6.85, 7.48], [-3.84, 5.43, 9.34], [-1.92, 6.78, 9.44], [-5.75, 4.08, 9.44], [-1.92, 8.14, 11.36], [-3.84, 9.5, 11.32], [-3.84, 6.78, 11.32], [-3.84, 5.43, 13.25], [-1.92, 6.78, 13.25], [-5.76, 4.07, 13.25], [-1.92, 8.14, 15.17], [-3.84, 9.5, 15.17], [-3.84, 6.78, 15.17], [-3.84, 5.43, 17.09], [-1.92, 6.78, 17.09], [-5.76, 4.07, 17.09], [-1.92, 8.14, 19.01], [-3.84, 9.5, 19.01], [-3.84, 6.78, 19.01], [-3.84, 5.43, 20.94], [-1.96, 6.79, 20.95], [-5.72, 4.07, 20.96], [-1.94, 8.14, 22.87], [-3.91, 9.46, 22.78], [-4.01, 6.77, 22.89], [-3.82, 5.39, 24.7], [-1.95, 6.64, 24.53], [-5.76, 4.32, 24.43], [-5.75, 8.14, 7.66], [0.0, 4.0, 7.48], [0.0, 1.43, 7.48], [-7.67, 5.43, 9.34], [-5.75, 6.78, 9.44], [1.92, 4.08, 9.44], [-5.76, 8.14, 11.36], [0.0, 4.07, 11.32], [0.0, 1.35, 11.32], [0.0, 0.0, 13.25], [-5.76, 6.78, 13.25], [1.92, 4.07, 13.25], [-5.76, 8.14, 15.17], [0.0, 4.07, 15.17], [0.0, 1.36, 15.17], [-7.67, 5.43, 17.09], [-5.76, 6.78, 17.09], [1.92, 4.07, 17.09], [1.92, 2.71, 19.01], [0.0, 4.07, 19.01], [0.0, 1.36, 19.01], [-7.65, 5.42, 20.92], [-5.76, 6.79, 20.9], [1.87, 4.08, 20.93], [1.88, 2.78, 22.86], [-0.12, 4.11, 22.88], [0.13, 1.32, 22.9], [3.73, 5.32, 24.74], [-5.62, 6.78, 25.38], [1.83, 4.1, 24.69], [-1.92, 2.71, 7.66], [-3.83, 4.0, 7.48], [0.0, 6.85, 7.48], [0.0, 5.43, 9.34], [1.92, 6.78, 9.44], [-1.92, 4.08, 9.44], [-1.92, 2.71, 11.36], [-3.84, 4.07, 11.32], [0.0, 6.78, 11.32], [0.0, 5.43, 13.25], [1.92, 6.78, 13.25], [-1.92, 4.07, 13.25], [-1.92, 2.71, 15.17], [-3.84, 4.07, 15.17], [0.0, 6.78, 15.17], [0.0, 5.43, 17.09], [1.92, 6.78, 17.09], [-1.92, 4.07, 17.09], [-1.92, 2.71, 19.01], [-3.84, 4.07, 19.01], [0.0, 6.78, 19.01], [-0.02, 5.43, 20.91], [-1.86, 1.34, 20.93], [-1.91, 4.06, 20.88], [-1.86, 2.65, 22.81], [-3.63, 4.07, 22.9], [0.03, 6.84, 22.75], [0.07, 5.59, 24.71], [-1.85, 1.36, 24.63], [-1.81, 4.18, 25.38], [2.07, 5.45, 48.27], [-4.7, 8.09, 48.13], [0.19, 2.8, 48.38], [-5.62, 6.78, 46.09], [-0.86, 1.32, 46.07], [0.14, 6.78, 46.06], [2.03, 5.39, 43.77], [-0.84, 5.41, 43.77], [0.12, 2.68, 43.77], [-5.64, 6.75, 41.49], [-0.84, 1.34, 41.49], [-3.72, 9.47, 41.49], [2.03, 5.39, 39.2], [-4.67, 8.12, 39.2], [0.12, 2.68, 39.2], [-5.64, 6.75, 36.92], [-0.84, 1.34, 36.92], [-3.72, 9.47, 36.92], [2.03, 5.39, 34.63], [-4.67, 8.12, 34.63], [0.12, 2.68, 34.63], [-5.64, 6.75, 32.35], [-0.84, 1.34, 32.35], [-3.72, 9.47, 32.35], [2.02, 5.41, 30.07], [-4.68, 8.09, 30.06], [0.14, 2.72, 30.08], [-5.61, 6.85, 27.73], [-0.8, 1.3, 28.08], [-3.56, 9.63, 27.87], [-1.77, 8.17, 48.27], [-0.86, 5.38, 48.13], [-3.64, 5.51, 48.38], [-1.79, 4.06, 46.09], [-4.7, 4.03, 46.07], [-3.7, 9.5, 46.06], [-1.8, 8.11, 43.77], [-4.67, 8.12, 43.77], [-3.72, 5.4, 43.77], [-1.8, 4.04, 41.49], [-4.67, 4.05, 41.49], [0.12, 6.75, 41.49], [-1.8, 8.11, 39.2], [-0.84, 5.41, 39.2], [-3.72, 5.4, 39.2], [-1.8, 4.04, 36.92], [-4.67, 4.05, 36.92], [0.12, 6.75, 36.92], [-1.8, 8.11, 34.63], [-0.84, 5.41, 34.63], [-3.72, 5.4, 34.63], [-1.8, 4.04, 32.35], [-4.67, 4.05, 32.35], [0.12, 6.75, 32.35], [-1.77, 8.11, 30.07], [-0.88, 5.36, 30.03], [-3.69, 5.45, 30.05], [-1.83, 3.98, 27.73], [-4.65, 4.18, 28.0], [0.13, 6.77, 27.79]], "largest_force_eV_per_A": 0.015}, "run_times": ["structure search with the learned potential PET-MAD and D3 (150 atoms): 376 s on 16 vCPUs (Intel Xeon).", "r²SCAN+rVV10 potentials and edges of a bulk crystal in our DFT code, 2 runs (3 atoms): 6 to 9 s each on 16 vCPUs (AMD EPYC, Intel Xeon).", "HSE06 band edges of a bulk crystal in our DFT code, 2 runs (3 atoms): 5 to 14 s each on 16 vCPUs (AMD EPYC, Intel Xeon).", "r²SCAN+rVV10 relaxation of a slab in our DFT code (150 atoms): 4,954 s on 16 vCPUs (Intel Xeon).", "r²SCAN+rVV10 relaxation of a slab in our DFT code, 3 runs (60 to 150 atoms): 71 to 781 s each on 16 vCPUs (AMD EPYC, Intel Xeon).", "r²SCAN+rVV10 single point of a slab in our DFT code, 3 runs (60 to 150 atoms): 38 to 159 s each on 16 vCPUs (AMD EPYC, Intel Xeon)."]}